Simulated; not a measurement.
{"formula": "Lu2Ti2O7", "space_group": "P2_1", "property": "Bader charges", "method": {"name": "r²SCAN, with Bader's analysis of the density", "program": "our DFT code", "known_error": "In our tests on over 100 crystals, our DFT code's and VASP's mean charges of an element differed by 0.01 e in the median, and by about 0.3 e at most, in perchlorates, where our DFT code's match a calculation with all the electrons."}, "notes": ["Sites are numbered by element in the order of the structure's list, and are given only where an element's atoms differ by 0.05 e or more.", "A Bader charge is not an oxidation state: in a salt it's usually smaller, and in an alloy it also counts how the atoms share the space.", "Our own script averages the atoms' charges, and gives any maximum of the density on a bond between two like atoms of a non-metal or metalloid to those atoms.", "The remaining notes are on the crystal's structure and ground state.", "In a wide-gap oxide of Ti, V, Nb, Ta, Mo or W, the gap in r²SCAN is typically 0 to 15% below the measured edge of absorption, by our tests."], "values": {"mean_charges_e": {"Lu": 2.24, "Ti": 2.32, "O": -1.3}, "charges_of_unlike_sites_e": {"Lu1": 2.24, "Lu2": 2.22, "Lu3": 2.2, "Lu4": 2.28, "O1": -1.32, "O2": -1.35, "O3": -1.32, "O4": -1.24, "O5": -1.3, "O6": -1.26, "O7": -1.27, "O8": -1.33, "O9": -1.34, "O10": -1.22, "O11": -1.34, "O12": -1.31, "O13": -1.35, "O14": -1.25}, "mean_basin_volumes_Å3": {"Lu": 11.6, "Ti": 6.9, "O": 12.5}}, "structure": {"cell": {"a": 7.392, "b": 5.227, "c": 13.035, "beta": 98.32}, "sites": [["Lu", "2a", 0.14, 0, 0.0604], ["Lu", "2a", 0.2359, 0.582, 0.4285], ["Lu", "2a", 0.2862, 0.1123, 0.636], ["Lu", "2a", 0.3568, 0.5786, 0.8876], ["Ti", "2a", 0.0293, 0.5888, 0.6227], ["Ti", "2a", 0.0708, 0.0749, 0.821], ["Ti", "2a", 0.4087, 0.5637, 0.1715], ["Ti", "2a", 0.4681, 0.0887, 0.3721], ["O", "2a", 0.0032, 0.9277, 0.6781], ["O", "2a", 0.0645, 0.3115, 0.5257], ["O", "2a", 0.0718, 0.7919, 0.9088], ["O", "2a", 0.1311, 0.4041, 0.7338], ["O", "2a", 0.1455, 0.2918, 0.932], ["O", "2a", 0.171, 0.6936, 0.1805], ["O", "2a", 0.221, 0.9949, 0.3815], ["O", "2a", 0.2725, 0.7125, 0.5907], ["O", "2a", 0.3263, 0.9697, 0.8038], ["O", "2a", 0.3618, 0.2553, 0.1189], ["O", "2a", 0.4153, 0.7675, 0.0505], ["O", "2a", 0.4177, 0.4299, 0.3234], ["O", "2a", 0.4501, 0.3154, 0.5282], ["O", "2a", 0.4834, 0.4018, 0.7377]], "relaxed_in": "r²SCAN", "starting_structure": "a guess, made by putting other elements into another crystal's structure, and relaxing or resizing it with learned potentials"}, "ground_state": {"method": "r²SCAN", "program": "our DFT code", "energy_above_hull_meV_per_atom": 0, "magnetic_order": "none"}, "run_times": {"this_property": ["Our DFT code, r²SCAN single point with Bader charges (44 atoms, 80 k-points): 79 s on 16 vCPUs (AMD EPYC)."]}}